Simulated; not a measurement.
{"reaction": "W(CH3)6 + N2H4 → W(NH2NH)(CH3)5 + CH4", "what": "Protolysis in the gas: the NH2NH of N2H4 takes the place of CH3 on W, and that leaves with its H.", "about": "One reaction of two uncharged molecules in the gas. The first is a precursor for atomic layer or chemical vapour deposition, a fragment of one or the product of its earlier exchanges, and the other a co-reactant, etchant, by-product or radical that it may meet. Such reactions run where doses overlap, and are only analogues of those on a surface. The reaction was listed by rule, so the same pair may react faster in another way, and its molecules may never have been made. Each is taken as a monomer, though some, such as BH3 and many of Al's, dimerise. Formulas show which atoms are joined, and no multiple bonds.", "method": {"program": "PySCF 2.15.1, in Gaussian basis sets with density fitting. Elements beyond Kr have scalar-relativistic core potentials, and lighter ones no relativity.", "search": "The learned potential OrbMol-v2 searched each molecule's shapes, conformers and spins. It sought the path from random guesses with the bonds half made, and by drawing the free molecules together, and followed each saddle down on both sides. Isomers of one complex are taken to interconvert freely.", "structures": "The lowest few forms of each molecule and the lowest path's saddles were relaxed in ωB97X-D3(BJ), in def2-TZVP with def2-SVP on C and H. So were that path's intermediates, and the reactants' complex and the deepest one where the potential binds them by over 34 kJ/mol, in one whole spin. That functional also gave the harmonic vibrations (by finite differences), the dipoles, the Mayer bond orders and the Hirshfeld charges, whose free atoms are spherical, spin-restricted Hartree–Fock ones.", "energies": "Single points on those structures in def2-TZVPD, with no counterpoise correction. ωB97M-V is the main method, and each molecule has the spin that is lowest in it. Open shells are unrestricted, and so is a singlet saddle, pair's complex or molecule with a partly filled d shell, where ωB97X-D3(BJ) finds that lower. Those states were tested for stability only in that functional, from which the others start. The d⁰ molecules of Cr, Ru and Os were tested too, unless a doubt says otherwise, but are taken as open shells only where all four functionals prefer that by 8 kJ/mol or more, since exact exchange favours it. Other singlet molecules are restricted and untested. r²SCAN has no exact exchange, and usually puts barriers too low. Spin–orbit coupling is left out, but for the levels of free O, OH and halogen atoms, which are from separate first-order PBE0 runs in our DFT code.", "thermal_terms": "Ideal gases at 1 bar, of rigid rotors with unscaled harmonic vibrations, each in one conformer. The entropy of modes under about 100 cm⁻¹ is damped by Grimme's formula. All the methods share these terms.", "rates": "Transition-state theory from the free reactants over each saddle, with Eckart's tunnelling. That is in series with their meeting, as hard spheres 5 Å across, and with the products' parting, by detailed balance with such a meeting (or for a single product, with its falling apart at kT/h). They're forward rates, in the limit of high pressure, with any complex in a steady state. An error of 10 kJ/mol changes one eightfold at 300 °C. The shared entropies' error can be tenfold too, and isn't in the spread."}, "known_errors": ["Against measurements on small molecules, ωB97M-V missed three of our five marks. Its reaction enthalpies are off by 7 kJ/mol on average (8%) in 27 cases with no transition metal, which passed, and by 20 (24%) in 14 with one, which missed. Its 16 rates of abstraction are off threefold on average, which passed. Its 12 other rates are off twentyfold, and their changes between like cases by 106%, which missed. The worst are its only two of transition metals: Ti(NMe2)4 with NH3 is ten million times too slow, for no known reason, and Fe(CO)4 with H2, which changes spin, 20,000 times too fast. Its 20 activation energies are off by 7 kJ/mol (42%), which missed. In that order CCSD(T), which lacks that Ti case, is off by 6%, 16%, elevenfold, eightfold and 21%. Four more cases have no calculated rate. Nearly all the rates are of silanes and germanes, and none is of Mo, W, Ru, Rh or Ir, nor of an exchange between centres, a silylation, an addition to an oxo or a transfer of O.", "In 47 random cases with a rate, most of them small, a separate search from other random starts gave one over ten times higher in 1 (2%), by 300,000 times, and over ten times lower in 2.", "DFT refines only the potential's lowest saddle for a stage, unless that fails. "], "molecules": {"W(CH3)6": {"spin": "singlet", "reacting_bonds": ["W–C 2.13 Å, order 1.09"], "charges_e": ["W +0.64"], "dipole_D": 1.19, "symmetry_number": 3}, "N2H4": {"spin": "singlet", "reacting_bonds": ["H–N 1.02 Å, order 0.99"], "dipole_D": 2.04, "symmetry_number": 2}, "W(NH2NH)(CH3)5": {"spin": "singlet", "reacting_bonds": ["W–N 1.95 Å, order 1.09; summed over that group's 2 donor atoms, 1.49"], "charges_e": ["W +0.60"], "dipole_D": 4.27, "symmetry_number": 1}, "CH4": {"spin": "singlet", "reacting_bonds": ["H–C 1.10 Å, order 1.00"], "dipole_D": 0.0, "symmetry_number": 12}}, "reaction_enthalpy_at_298_K_kJ_mol": {"ωB97M-V": -131.3, "PW6B95-D3(BJ)": -131.8, "PBE0-D3(BJ)": -123.8, "r²SCAN-D4": -132.7, "range": "8.9 kJ/mol, 7% of their mean size", "signs": "agree"}, "of_which_zero_point_kJ_mol": 0.2, "reaction_entropy_at_298_K_J_mol_K": -36.7, "ωB97M-V_reaction_free_energy_at_1_bar_kJ_mol": {"100 °C": -117.8, "200 °C": -114.5, "300 °C": -111.3, "400 °C": -108.1}, "paths": [{"whole_spin": "singlet", "tries": 128, "path": "The lowest found. A lower one may exist.", "stages": [{"saddle_between": "the reactants' complex and the products' complex, by descents on the potential, whose saddle is like this one", "imaginary_mode_cm-1": "1216i", "enthalpy_over_the_free_reactants_at_298_K_kJ_mol": {"ωB97M-V": 52.8, "PW6B95-D3(BJ)": 51.3, "PBE0-D3(BJ)": 52.7, "r²SCAN-D4": 46.9, "range": "5.9 kJ/mol, 12% of their mean size", "signs": "agree"}, "of_which_zero_point_kJ_mol": 6.1, "entropy_at_298_K_J_mol_K": -207.3, "parting": ["W–C 2.42 Å, order 0.71", "H–N 1.22 Å, order 0.46"], "forming": ["W–N 2.25 Å, order 0.51; summed over that group's 2 donor atoms, 1.03", "H–C 1.48 Å, order 0.40"], "other_bonds_between_the_two": ["W–H 2.00 Å, order 0.18"], "charge_on_the_first_reactants_atoms_e": -0.28, "structure_Å": "W 0.00 0.00 0.00; C -1.45 -0.13 -1.59; H -0.89 -0.19 -2.54; H -2.06 -1.04 -1.53; H -2.11 0.75 -1.67; C 0.08 2.04 -0.86; H 0.70 2.72 -0.25; H -0.90 2.51 -0.99; H 0.55 1.97 -1.85; C 2.06 0.19 -0.72; H 1.93 0.24 -1.81; H 2.59 1.11 -0.42; H 2.70 -0.68 -0.51; C 0.36 -1.98 -0.85; H 1.11 -2.51 -0.24; H -0.55 -2.60 -0.88; H 0.76 -1.91 -1.87; C -1.12 -1.23 1.45; H -2.15 -1.29 1.06; H -1.19 -0.86 2.48; H -0.71 -2.25 1.48; C -1.59 1.39 1.18; H -1.96 1.11 2.18; H -1.48 2.48 1.12; H -2.36 1.10 0.46; N 1.35 -0.44 1.74; H 2.35 -0.55 1.56; H 1.06 -0.97 2.56; N 0.97 0.91 1.85; H 1.69 1.53 1.50; H -0.20 1.15 1.62"}], "lowest_complexes_found": [{"what": "the reactants' complex", "enthalpy_over_the_free_reactants_at_298_K_kJ_mol": {"ωB97M-V": -52.1, "PW6B95-D3(BJ)": -43.7, "PBE0-D3(BJ)": -40.1, "r²SCAN-D4": -43.4, "range": "12.0 kJ/mol, 27% of their mean size", "signs": "agree"}, "entropy_at_298_K_J_mol_K": -192.7, "parting": ["W–C 2.23 Å, order 1.04", "H–N 1.01 Å, order 0.93"], "forming": ["W–N 2.31 Å, order 0.52; summed over that group's 2 donor atoms, 0.58", "H–C 2.44 Å, order 0.00"], "charge_on_the_first_reactants_atoms_e": -0.25}]}], "rates": {"°C": [100, 200, 300, 400], "log10_rate_constant_cm3_per_molecule_and_s": {"ωB97M-V": [-24.1, -22.5, -21.4, -20.6], "PW6B95-D3(BJ)": [-23.9, -22.4, -21.3, -20.4], "PBE0-D3(BJ)": [-24.1, -22.5, -21.4, -20.6], "r²SCAN-D4": [-23.3, -21.9, -20.9, -20.1], "range": [0.8, 0.6, 0.5, 0.5]}, "ωB97M-V_log10_chance_per_collision": [-14.7, -13.2, -12.1, -11.3], "ωB97M-V_limited_at_300_°C_by": "a saddle", "ωB97M-V_tunnelling_factor_at_the_highest_saddle": [2.9, 1.9, 1.5, 1.3]}, "run_times": ["search over shapes, conformers and spins, with the learned potential OrbMol-v2, 2 runs (25 to 26 atoms): 59 to 80 s each on 16 vCPUs (Intel Xeon).", "ωB97X-D3(BJ) relaxations and vibrations, and single points in four functionals, in PySCF, 2 runs (25 to 26 atoms): 1,721 to 3,520 s each on 8 vCPUs (AMD EPYC).", "search over shapes, conformers and spins, with the learned potential OrbMol-v2, 2 runs (5 to 6 atoms): 9 to 16 s each on 4 vCPUs (AMD EPYC, Intel Xeon).", "ωB97X-D3(BJ) relaxations and vibrations, and single points in four functionals, in PySCF, 2 runs (5 to 6 atoms): 15 to 35 s each on 4 vCPUs (AMD EPYC).", "search for a reaction's path, with the learned potential OrbMol-v2, 2 runs (31 atoms): 1,697 to 2,022 s each on 16 vCPUs (AMD EPYC).", "ωB97X-D3(BJ) saddle search and vibrations, and single points in four functionals, in PySCF (31 atoms): 1,659 s on 16 vCPUs (AMD EPYC).", "ωB97X-D3(BJ) relaxation of a complex, its vibrations, and single points in four functionals, in PySCF (31 atoms): 2,668 s on 16 vCPUs (Intel Xeon)."]}